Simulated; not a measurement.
{"material": "F-43m GaP(110) on Pnma YScO₃(100)", "family": "junctions of semiconductors and insulators", "design": {"substrate": "YScO3", "film": "GaP", "fit": 1}, "method": "One abrupt interface between two stoichiometric slabs in vacuum, at 0 K, with the film strained to the substrate. Indices are on the axes of each space group's standard setting. Each crystal was relaxed beforehand in r²SCAN+rVV10 in VASP. The learned potential PET-MAD ranked its faces and endings, and with D3 chose the arrangement, and but for magnetic metals and some other magnets set the film's thinning and inner displacements and each slab's far face, which DFT holds as they are. r²SCAN+rVV10 in our DFT code (PAW, 480 eV, dipole correction) relaxed up to 6 Å on each side of the interface, and the same atoms of each slab alone, for up to three pairs of endings. The values are those of the pair with the highest work of separation less the cost of its two cuts, which is the potential's less what the bare slabs gain in DFT. Band edges are those of the unstrained bulk crystals in HSE06, plus any spin–orbit shift from r²SCAN in VASP, lined up by the atoms' potentials in each slab's middle, and followed to the interface along any field there.", "check_against_measurements": {"summary": "The valence offsets were compared with published measurements on 103 pairs, whatever face was measured, and the conduction offsets on 40, many of them derived from measured gaps. They were 0.91 and 0.93 eV off (root mean square). Half of the valence offsets were within 0.38 eV, but 19 missed by over 1 eV, and the worst by 3.9 eV. Sorted afterwards, those with a face that is said to be made neutral by a partly filled plane, or with a warning of a field, did no better than predicting no change, and those with a gap of over 6 eV were about 1.2 eV off. The work and the dipole are unchecked. About a fifth of the library was added after this comparison: most of its magnets, ordered alloys and semimetals, every crystal of over 24 atoms, and those with Pr, Nd or a noble gas.", "properties": {"valence offset": {"bar": "missed, with a mean error in a change of 0.92 eV, against a bar of 0.35 and 1.76 for predicting no change", "least_change_taken_as_resolved": "0.95 eV"}, "conduction offset": {"bar": "missed, with a mean error in a change of 0.70 eV, against a bar of 0.35 and 1.42 for predicting no change", "least_change_taken_as_resolved": "0.95 eV"}}}, "known_limit": "Our DFT code often warns that a k-mesh, which is shifted off Γ, lacks the crystal's symmetry. For 107 bulk crystals with that warning, the HSE06 gaps were within 0.1 eV of VASP's. Its effect on the slabs is untested.", "warnings": ["Nothing tests how far the two crystals would react in time, or whether this interface could be grown. Other faces, endings or oxygen contents can give very different values."], "substrate": {"formula": "YScO3", "space_group": "Pnma", "lattice_lengths_A": [5.715, 7.888, 5.417], "face": "(100)", "cells_in_the_ending": 1, "outer_planes_before_relaxing": "O₂, YO at 0.8 Å, Sc₂ at 1.1 Å, YO at 1.4 Å", "on_the_relaxed_bare_face": "each element's outermost atom lies at a depth of 0.0 Å for O, 0.7 Å for Y and 0.9 Å for Sc", "hse06_gap_eV": 6.3, "r2scan_rvv10_gap_without_spin_orbit_coupling_eV": 5.03, "spin_orbit_coupling_included": true, "bare_ionisation_energy_eV": 7.09, "bare_electron_affinity_eV": 0.79}, "film": {"formula": "GaP", "space_group": "F-43m", "lattice_lengths_A": [5.434, 5.434, 5.434], "face": "(110)", "cells_in_the_ending": 1, "outer_planes_before_relaxing": "GaP, GaP at 1.9 Å", "on_the_relaxed_bare_face": "each element's outermost atom lies at a depth of 0.0 Å for P and 0.6 Å for Ga", "note": "The lattice lengths are the unstrained crystal's, and the bare levels the strained film's.", "hse06_gap_eV": 2.21, "r2scan_rvv10_gap_without_spin_orbit_coupling_eV": 1.79, "spin_orbit_coupling_included": true, "bare_ionisation_energy_eV": 5.77, "bare_electron_affinity_eV": 3.55}, "fit": "2 cells of GaP(110) on 1 of YScO₃(100), with [001] along [001], in 42.7 Å² and 110 atoms; the film is strained by +2.6% and −0.3% in the plane and −0.2% along its normal", "values": {"valence_offset_eV": 2.67, "conduction_offset_eV": -1.42, "work_of_separation_J_per_m2": 1.41, "shortest_distance_across_A": 1.93, "interface_dipole_eV": 1.35, "alignment": "straddling (type I), with the lower conduction edge in GaP and the higher valence edge in GaP"}, "standard_errors": {}, "definitions": {"valence_offset_eV": "The film's valence edge less the substrate's.", "conduction_offset_eV": "The film's conduction edge less the substrate's.", "work_of_separation_J_per_m2": "The energy to part the interface into two relaxed slabs, with the film still strained.", "shortest_distance_across_A": "The shortest distance between an atom of the substrate and one of the film.", "interface_dipole_eV": "How far joining raises the film's levels against the substrate's, from where a common vacuum level puts them."}, "search": ["the learned potential PET-MAD, with D3's dispersion, relaxed 32 placings, and has a work of separation of 1.49 J/m² for this one", "YScO₃ ends, before relaxing and in one cell of its face, in O₂, YO at 0.8 Å, Sc₂ at 1.1 Å, YO at 1.4 Å", "GaP ends, before relaxing and in one cell of its face, in GaP, GaP at 1.9 Å"], "other_endings": [], "bonding": "shortest distance across 1.93 Å (Ga–O, the film's atom first); contacts within 1.17 times their covalent radii and 0.7 Å of both atoms' shortest: Ga–O 4.7 per nm² at 1.93 Å, P–Y 4.7 per nm² at 2.77–3.29 Å", "structure": {"cell_A": [[5.417, 0.0, 0.0], [0.0, 7.888, 0.0], [0.0, 0.0, 51.2]], "symbols": "O O Y O Sc Sc O Y O O O O Y O Sc Sc O Y O O O O Y O Sc Sc O Y O O O O Y O Sc Sc O Y O O O O Y O Sc Sc O Y O O O O Y O Sc Sc O Y O O O O Y O Sc Sc O Y O O Ga P Ga P Ga P Ga P Ga P Ga P Ga P Ga P Ga P Ga P Ga P Ga P Ga P Ga P Ga P Ga P Ga P Ga P Ga P Ga P", "substrate_atoms": 70, "positions_from_the_learned_potential_A": [[3.43, 3.81, 6.63], [3.43, 0.14, 6.64], [2.8, 5.92, 7.31], [0.57, 1.97, 7.08], [5.25, 0.12, 7.49], [5.25, 3.83, 7.49], [4.91, 5.92, 7.65], [2.65, 1.98, 7.65], [1.57, 4.49, 8.59], [1.57, 7.35, 8.59], [4.4, 3.44, 9.24], [4.4, 0.51, 9.24], [0.15, 5.92, 9.91], [1.99, 1.97, 9.91], [2.67, 0.02, 10.28], [2.67, 3.92, 10.28], [3.39, 5.92, 10.52], [5.3, 1.97, 10.67], [1.04, 4.48, 11.42], [1.05, 7.35, 11.42], [3.73, 3.41, 12.03], [3.73, 0.53, 12.03], [2.61, 5.92, 12.77], [0.7, 1.97, 12.81], [0.0, 0.0, 13.13], [0.0, 3.94, 13.13], [4.71, 5.92, 13.46], [2.81, 1.97, 13.5], [1.68, 4.48, 14.24], [1.68, 7.36, 14.24], [4.39, 3.41, 14.89], [4.39, 0.53, 14.89], [0.1, 5.92, 15.63], [2.01, 1.97, 15.67], [2.71, 0.0, 15.99], [2.71, 3.94, 15.99], [3.41, 5.92, 16.32], [5.31, 1.97, 16.35], [1.03, 4.48, 17.09], [1.03, 7.36, 17.09], [3.73, 3.41, 17.75], [3.73, 0.53, 17.75], [2.61, 5.92, 18.48], [0.7, 1.97, 18.52], [0.0, 0.0, 18.85], [0.0, 3.94, 18.85], [4.71, 5.92, 19.17], [2.81, 1.97, 19.21], [1.68, 4.48, 19.95], [1.68, 7.36, 19.95], [4.39, 3.41, 20.59], [4.39, 0.53, 20.59], [0.08, 5.91, 21.4], [2.04, 1.97, 21.42], [2.72, 7.88, 21.65], [2.72, 3.95, 21.65], [3.35, 5.92, 21.97], [5.3, 1.97, 22.04], [1.07, 4.41, 22.81], [1.07, 7.42, 22.8], [3.79, 3.44, 23.42], [3.79, 0.51, 23.41], [2.68, 5.91, 24.17], [0.55, 1.97, 24.2], [0.05, 7.81, 24.52], [0.04, 4.02, 24.53], [4.84, 5.92, 24.34], [2.64, 1.97, 24.61], [1.87, 4.14, 25.48], [1.87, 7.66, 25.48], [0.22, 5.87, 43.98], [1.33, 3.9, 44.57], [2.55, 3.9, 42.53], [3.88, 5.87, 42.45], [5.27, 5.87, 40.52], [1.19, 3.9, 40.56], [2.54, 3.9, 38.63], [3.88, 5.87, 38.63], [5.25, 5.87, 36.71], [1.17, 3.9, 36.71], [2.54, 3.9, 34.79], [3.88, 5.87, 34.79], [5.25, 5.87, 32.88], [1.17, 3.9, 32.88], [2.55, 3.89, 30.96], [3.86, 5.88, 31.0], [5.25, 5.88, 29.12], [1.16, 3.91, 29.06], [2.64, 4.03, 27.24], [4.05, 5.88, 27.17], [0.22, 1.92, 43.98], [1.33, 7.84, 44.57], [2.55, 7.84, 42.53], [3.88, 1.93, 42.45], [5.27, 1.93, 40.52], [1.19, 7.84, 40.56], [2.54, 7.84, 38.63], [3.88, 1.93, 38.63], [5.25, 1.93, 36.71], [1.17, 7.84, 36.71], [2.54, 7.84, 34.79], [3.88, 1.93, 34.79], [5.25, 1.93, 32.88], [1.17, 7.84, 32.88], [2.54, 7.86, 30.96], [3.89, 1.93, 30.95], [5.26, 1.94, 29.01], [1.16, 7.85, 29.05], [2.64, 7.75, 27.23], [3.93, 1.94, 27.06]], "relaxed_positions_A": [[3.43, 3.81, 6.63], [3.43, 0.14, 6.64], [2.8, 5.92, 7.31], [0.57, 1.97, 7.08], [5.25, 0.12, 7.49], [5.25, 3.83, 7.49], [4.91, 5.92, 7.65], [2.65, 1.98, 7.65], [1.57, 4.49, 8.59], [1.57, 7.35, 8.59], [4.4, 3.44, 9.24], [4.4, 0.51, 9.24], [0.15, 5.92, 9.91], [1.99, 1.97, 9.91], [2.67, 0.02, 10.28], [2.67, 3.92, 10.28], [3.39, 5.92, 10.52], [5.3, 1.97, 10.67], [1.04, 4.48, 11.42], [1.05, 7.35, 11.42], [3.73, 3.41, 12.03], [3.73, 0.53, 12.03], [2.61, 5.92, 12.77], [0.7, 1.97, 12.81], [0.0, 0.0, 13.13], [0.0, 3.94, 13.13], [4.71, 5.92, 13.46], [2.81, 1.97, 13.5], [1.68, 4.48, 14.24], [1.68, 7.36, 14.24], [4.39, 3.41, 14.89], [4.39, 0.53, 14.89], [0.1, 5.92, 15.63], [2.01, 1.97, 15.67], [2.71, 0.0, 15.99], [2.71, 3.94, 15.99], [3.41, 5.92, 16.32], [5.31, 1.97, 16.35], [1.03, 4.48, 17.09], [1.03, 7.36, 17.09], [3.73, 3.41, 17.75], [3.73, 0.53, 17.75], [2.61, 5.92, 18.48], [0.7, 1.97, 18.52], [0.0, 0.0, 18.85], [0.0, 3.94, 18.85], [4.71, 5.92, 19.17], [2.81, 1.97, 19.21], [1.68, 4.48, 19.95], [1.68, 7.36, 19.95], [4.39, 3.41, 20.58], [4.39, 0.54, 20.58], [0.08, 5.92, 21.42], [2.03, 1.97, 21.42], [2.72, 7.88, 21.66], [2.72, 3.95, 21.66], [3.34, 5.92, 21.95], [5.3, 1.97, 22.05], [1.08, 4.41, 22.81], [1.08, 7.42, 22.8], [3.79, 3.44, 23.41], [3.79, 0.51, 23.4], [2.67, 5.91, 24.16], [0.54, 1.97, 24.2], [0.04, 7.81, 24.54], [0.04, 4.02, 24.54], [4.84, 5.92, 24.28], [2.63, 1.97, 24.62], [1.87, 4.14, 25.48], [1.87, 7.67, 25.48], [0.24, 5.88, 44.0], [1.36, 3.91, 44.58], [2.57, 3.91, 42.54], [3.91, 5.88, 42.47], [5.29, 5.89, 40.54], [1.22, 3.91, 40.58], [2.57, 3.91, 38.65], [3.91, 5.89, 38.65], [5.28, 5.89, 36.73], [1.2, 3.91, 36.73], [2.57, 3.91, 34.81], [3.91, 5.89, 34.81], [5.28, 5.89, 32.89], [1.2, 3.91, 32.89], [2.57, 3.9, 30.98], [3.89, 5.89, 31.0], [5.28, 5.89, 29.11], [1.19, 3.91, 29.06], [2.67, 4.02, 27.24], [4.08, 5.89, 27.14], [0.24, 1.94, 44.0], [1.36, 7.85, 44.58], [2.57, 7.86, 42.54], [3.91, 1.94, 42.47], [5.29, 1.94, 40.54], [1.22, 7.86, 40.58], [2.57, 7.86, 38.65], [3.91, 1.94, 38.65], [5.28, 1.94, 36.73], [1.2, 7.86, 36.73], [2.57, 7.86, 34.81], [3.91, 1.94, 34.81], [5.28, 1.94, 32.89], [1.2, 7.86, 32.89], [2.57, 7.87, 30.97], [3.92, 1.94, 30.96], [5.28, 1.94, 29.03], [1.19, 7.86, 29.05], [2.67, 7.76, 27.23], [3.98, 1.95, 27.04]], "largest_force_eV_per_A": 0.065}, "run_times": ["structure search with the learned potential PET-MAD and D3 (110 atoms): 222 s on 16 vCPUs (AMD EPYC).", "r²SCAN+rVV10 potentials and edges of a bulk crystal in our DFT code, 2 runs (2 to 20 atoms): 3 to 13 s each on 16 vCPUs (AMD EPYC).", "HSE06 band edges of a bulk crystal in our DFT code (20 atoms): 14 s on 60 vCPUs (AMD EPYC).", "HSE06 band edges of a bulk crystal in our DFT code (2 atoms): 8 s on 16 vCPUs (Intel Xeon).", "r²SCAN+rVV10 relaxation of a slab in our DFT code, 3 runs (40 to 110 atoms): 20 to 188 s each on 16 vCPUs (AMD EPYC).", "r²SCAN+rVV10 single point of a slab in our DFT code, 3 runs (40 to 110 atoms): 33 to 106 s each on 16 vCPUs (AMD EPYC, Intel Xeon)."]}